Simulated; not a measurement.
{"series": "Wet etching by OH⁻ with N(CH₃)₄⁺, with 3 further water molecules: Si(NH₂)₃ bound to N", "what_changes": "the group that leaves", "about": "These values are gathered from the members' own records, and the series may have further members that aren't given here. A pair of members is compared in the methods that have both. The methods disagree on it if two put it in opposite orders, each by more than any stated margin, and it's otherwise too close to tell if one is within that margin. Signs are counted likewise. A percentage is null where the mean size is within the margin. Agreement between methods doesn't show that they're right.", "quantities": [{"quantity": "the free-energy barrier at 25 °C, in kJ/mol, as the largest rise from the separate reactants, their complex or an intermediate", "methods_and_checks": ["Each cluster is a free molecule, whose name gives the bond that breaks after a dash, or as atoms 1 and 2 of its SMILES, and one step's rate isn't a film's etch rate. The functionals' values are def2-TZVPD single points by PySCF 2.15.1, in SMD water unless another continuum is named, on B3LYP-D4's structures, which a learned potential proposed, and with B3LYP-D4's vibrations. Any CCSD(T) is Psi4 1.11's DLPNO, with MP2's correction to the basis limit and ωB97M-V's solvation. The separate reactants are the cluster alone, and the etchant with its waters, each at 1 mol/L but for water, which is pure. Every method's barrier is along the path whose top is the lowest found by ωB97M-V, though it may start from a minimum beside that path, and every method's highest free energy is on that same path, which needn't be the lowest by the other methods. These calculations missed their check against measurements. ωB97M-V's barriers are 13 kJ/mol (17%) off on average for molecules in water, and order 49 of 53 clearly different pairs rightly, but its differences are about as far off as the measured ones are large. Against films' etch rates it's 27 kJ/mol (30%) off for Si, Ge and their compounds, and 44 (54%) too low for metals' oxides. It orders only 24 of 35 clear pairs of films rightly, and wrongly makes nitride faster than silica in dilute HF, and Ge slower than Si in H₂O₂.", "Water's own path also runs in such a bath, so a barrier above water's doesn't mean that this etchant slows the step.", "The etchant's parts start together, and the cost of bringing them together from a dilute bath is left out."], "members": [{"member": "Si(NH₂)₃–NH₂", "note": "Associative. Its zero leaves out the coming together of C₄H₁₂N⁺ and OH⁻ from a dilute bath, whose free energy is +6 kJ/mol by ωB97M-V at 1 mol/L, from three waters round each.", "ωB97M-V": 65.9, "PBE0-D3(BJ)": 68.1, "r²SCAN-D4": 64.3, "LC-ωPBE-D3(BJ)": 71.3, "ωB97M-V in C-PCM": 62.0}, {"member": "Si(NH₂)₃–NHSiH₃", "note": "Associative. Its zero leaves out the coming together of C₄H₁₂N⁺ and OH⁻ from a dilute bath, whose free energy is +6 kJ/mol by ωB97M-V at 1 mol/L, from three waters round each.", "ωB97M-V": 71.6, "PBE0-D3(BJ)": 71.4, "r²SCAN-D4": 69.3, "LC-ωPBE-D3(BJ)": 74.4, "ωB97M-V in C-PCM": 81.2}, {"member": "Si(NH₂)₃–N(SiH₃)₂", "note": "Associative. Its zero leaves out the coming together of C₄H₁₂N⁺ and OH⁻ from a dilute bath, whose free energy is +6 kJ/mol by ωB97M-V at 1 mol/L, from three waters round each.", "ωB97M-V": 52.0, "PBE0-D3(BJ)": 53.9, "r²SCAN-D4": 52.3, "LC-ωPBE-D3(BJ)": 57.0, "ωB97M-V in C-PCM": 54.6}], "agreement": {"margin": 4.0, "all methods": {"on_each_member's_sign": {"agree": 3, "disagree": 0}, "on_each_pair's_order": {"agree": 2, "disagree": 0, "too_close_to_tell": 1}}, "PBE0-D3(BJ) against ωB97M-V": {"on_each_member's_sign": {"agree": 3, "disagree": 0}, "on_each_pair's_order": {"agree": 2, "disagree": 0, "too_close_to_tell": 1}, "mean_difference": 1.3, "mean_absolute_difference_as_percent_of_the_mean_size": 2.3, "mean_absolute_difference_in_changes_between_members_as_percent_of_their_mean_size": 12.2}, "r²SCAN-D4 against ωB97M-V": {"on_each_member's_sign": {"agree": 3, "disagree": 0}, "on_each_pair's_order": {"agree": 3, "disagree": 0}, "mean_difference": -1.2, "mean_absolute_difference_as_percent_of_the_mean_size": 2.2, "mean_absolute_difference_in_changes_between_members_as_percent_of_their_mean_size": 13.3}, "LC-ωPBE-D3(BJ) against ωB97M-V": {"on_each_member's_sign": {"agree": 3, "disagree": 0}, "on_each_pair's_order": {"agree": 2, "disagree": 0, "too_close_to_tell": 1}, "mean_difference": 4.4, "mean_absolute_difference_as_percent_of_the_mean_size": 7.0, "mean_absolute_difference_in_changes_between_members_as_percent_of_their_mean_size": 13.3}, "ωB97M-V in C-PCM against ωB97M-V": {"on_each_member's_sign": {"agree": 3, "disagree": 0}, "on_each_pair's_order": {"agree": 3, "disagree": 0}, "mean_difference": 2.77, "mean_absolute_difference_as_percent_of_the_mean_size": 8.5, "mean_absolute_difference_in_changes_between_members_as_percent_of_their_mean_size": 68.9}}}, {"quantity": "the path's highest free energy above the separate reactants at 25 °C, in kJ/mol", "methods_and_checks": ["Each cluster is a free molecule, whose name gives the bond that breaks after a dash, or as atoms 1 and 2 of its SMILES, and one step's rate isn't a film's etch rate. The functionals' values are def2-TZVPD single points by PySCF 2.15.1, in SMD water unless another continuum is named, on B3LYP-D4's structures, which a learned potential proposed, and with B3LYP-D4's vibrations. Any CCSD(T) is Psi4 1.11's DLPNO, with MP2's correction to the basis limit and ωB97M-V's solvation. The separate reactants are the cluster alone, and the etchant with its waters, each at 1 mol/L but for water, which is pure. Every method's barrier is along the path whose top is the lowest found by ωB97M-V, though it may start from a minimum beside that path, and every method's highest free energy is on that same path, which needn't be the lowest by the other methods. These calculations missed their check against measurements. ωB97M-V's barriers are 13 kJ/mol (17%) off on average for molecules in water, and order 49 of 53 clearly different pairs rightly, but its differences are about as far off as the measured ones are large. Against films' etch rates it's 27 kJ/mol (30%) off for Si, Ge and their compounds, and 44 (54%) too low for metals' oxides. It orders only 24 of 35 clear pairs of films rightly, and wrongly makes nitride faster than silica in dilute HF, and Ge slower than Si in H₂O₂.", "Water's own path also runs in such a bath, so a barrier above water's doesn't mean that this etchant slows the step.", "The etchant's parts start together, and the cost of bringing them together from a dilute bath is left out."], "members": [{"member": "Si(NH₂)₃–NH₂", "ωB97M-V": 65.9, "PBE0-D3(BJ)": 68.1, "r²SCAN-D4": 64.3, "LC-ωPBE-D3(BJ)": 71.3, "ωB97M-V in C-PCM": 62.0}, {"member": "Si(NH₂)₃–NHSiH₃", "ωB97M-V": 71.6, "PBE0-D3(BJ)": 71.4, "r²SCAN-D4": 69.3, "LC-ωPBE-D3(BJ)": 74.4, "ωB97M-V in C-PCM": 81.2}, {"member": "Si(NH₂)₃–N(SiH₃)₂", "ωB97M-V": 52.0, "PBE0-D3(BJ)": 53.9, "r²SCAN-D4": 52.3, "LC-ωPBE-D3(BJ)": 57.0, "ωB97M-V in C-PCM": 54.6}], "agreement": {"margin": 4.0, "all methods": {"on_each_member's_sign": {"agree": 3, "disagree": 0}, "on_each_pair's_order": {"agree": 2, "disagree": 0, "too_close_to_tell": 1}}, "PBE0-D3(BJ) against ωB97M-V": {"on_each_member's_sign": {"agree": 3, "disagree": 0}, "on_each_pair's_order": {"agree": 2, "disagree": 0, "too_close_to_tell": 1}, "mean_difference": 1.3, "mean_absolute_difference_as_percent_of_the_mean_size": 2.3, "mean_absolute_difference_in_changes_between_members_as_percent_of_their_mean_size": 12.2}, "r²SCAN-D4 against ωB97M-V": {"on_each_member's_sign": {"agree": 3, "disagree": 0}, "on_each_pair's_order": {"agree": 3, "disagree": 0}, "mean_difference": -1.2, "mean_absolute_difference_as_percent_of_the_mean_size": 2.2, "mean_absolute_difference_in_changes_between_members_as_percent_of_their_mean_size": 13.3}, "LC-ωPBE-D3(BJ) against ωB97M-V": {"on_each_member's_sign": {"agree": 3, "disagree": 0}, "on_each_pair's_order": {"agree": 2, "disagree": 0, "too_close_to_tell": 1}, "mean_difference": 4.4, "mean_absolute_difference_as_percent_of_the_mean_size": 7.0, "mean_absolute_difference_in_changes_between_members_as_percent_of_their_mean_size": 13.3}, "ωB97M-V in C-PCM against ωB97M-V": {"on_each_member's_sign": {"agree": 3, "disagree": 0}, "on_each_pair's_order": {"agree": 3, "disagree": 0}, "mean_difference": 2.77, "mean_absolute_difference_as_percent_of_the_mean_size": 8.5, "mean_absolute_difference_in_changes_between_members_as_percent_of_their_mean_size": 68.9}}}]}